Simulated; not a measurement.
{"material": "P31c Si₃N₄(10-10) on C2/m Ga₂O₃(100)", "family": "junctions of semiconductors and insulators", "design": {"substrate": "Ga2O3", "film": "Si3N4 P31c", "fit": 1}, "method": "One abrupt interface between two stoichiometric slabs in vacuum, at 0 K, with the film strained to the substrate. Indices are on the axes of each space group's standard setting. Each crystal was relaxed beforehand in r²SCAN+rVV10 in VASP. The learned potential PET-MAD ranked its faces and endings, and with D3 chose the arrangement, and but for magnetic metals and some other magnets set the film's thinning and inner displacements and each slab's far face, which DFT holds as they are. r²SCAN+rVV10 in our DFT code (PAW, 480 eV, dipole correction) relaxed up to 6 Å on each side of the interface, and the same atoms of each slab alone, for up to three pairs of endings. The values are those of the pair with the highest work of separation less the cost of its two cuts, which is the potential's less what the bare slabs gain in DFT. Band edges are those of the unstrained bulk crystals in HSE06, plus any spin–orbit shift from r²SCAN in VASP, lined up by the atoms' potentials in each slab's middle, and followed to the interface along any field there.", "check_against_measurements": {"summary": "The valence offsets were compared with published measurements on 103 pairs, whatever face was measured, and the conduction offsets on 40, many of them derived from measured gaps. They were 0.91 and 0.93 eV off (root mean square). Half of the valence offsets were within 0.38 eV, but 19 missed by over 1 eV, and the worst by 3.9 eV. Sorted afterwards, those with a face that is said to be made neutral by a partly filled plane, or with a warning of a field, did no better than predicting no change, and those with a gap of over 6 eV were about 1.2 eV off. The work and the dipole are unchecked. About a fifth of the library was added after this comparison: most of its magnets, ordered alloys and semimetals, every crystal of over 24 atoms, and those with Pr, Nd or a noble gas.", "properties": {"valence offset": {"bar": "missed, with a mean error in a change of 0.92 eV, against a bar of 0.35 and 1.76 for predicting no change", "least_change_taken_as_resolved": "0.95 eV"}, "conduction offset": {"bar": "missed, with a mean error in a change of 0.70 eV, against a bar of 0.35 and 1.42 for predicting no change", "least_change_taken_as_resolved": "0.95 eV"}}}, "known_limit": "Our DFT code often warns that a k-mesh, which is shifted off Γ, lacks the crystal's symmetry. For 107 bulk crystals with that warning, the HSE06 gaps were within 0.1 eV of VASP's. Its effect on the slabs is untested.", "warnings": ["Only those faces of Si₃N₄ that have small cells were tried, so it may have one of lower energy.", "Nothing tests how far the two crystals would react in time, or whether this interface could be grown. Other faces, endings or oxygen contents can give very different values."], "caution": "Some of these results are doubtful; see the notes after them.", "substrate": {"formula": "Ga2O3", "space_group": "C2/m", "lattice_lengths_A": [12.235, 3.04, 5.807], "face": "(100)", "cells_in_the_ending": 1, "outer_planes_before_relaxing": "GaO₂, Ga at 1.0 Å, O₂ at 2.1 Å", "on_the_relaxed_bare_face": "each element's outermost atom lies at a depth of 0.0 Å for O and 0.3 Å for Ga", "hse06_gap_eV": 4.17, "r2scan_rvv10_gap_without_spin_orbit_coupling_eV": 2.97, "spin_orbit_coupling_included": true, "bare_ionisation_energy_eV": 8.14, "bare_electron_affinity_eV": 3.97}, "film": {"formula": "Si3N4", "space_group": "P31c", "lattice_lengths_A": [7.744, 7.744, 5.614], "face": "(10-10)", "cells_in_the_ending": 1, "outer_planes_before_relaxing": "Si, SiN at 0.7 Å, N₄ at 1.2 Å, Si at 1.7 Å (the cut goes through a plane of Si₂, and leaves it partly filled, with Si)", "on_the_relaxed_bare_face": "each element's outermost atom lies at a depth of 0.0 Å for Si and 0.1 Å for N", "note": "The lattice lengths are the unstrained crystal's, and the bare levels the strained film's.", "hse06_gap_eV": 6.14, "r2scan_rvv10_gap_without_spin_orbit_coupling_eV": 5.31, "spin_orbit_coupling_included": false, "bare_ionisation_energy_eV": 6.8, "bare_electron_affinity_eV": 0.66}, "fit": "2 cells of Si₃N₄(10-10) on 5 of Ga₂O₃(100), with [0001] along [001], in 88.3 Å² and 368 atoms; the film is strained by +3.4% and −1.9% in the plane and −0.4% along its normal", "values": {"valence_offset_eV": 1.82, "conduction_offset_eV": 3.8, "work_of_separation_J_per_m2": 1.73, "shortest_distance_across_A": 1.6, "interface_dipole_eV": 0.48, "alignment": "staggered (type II), with the lower conduction edge in Ga₂O₃ and the higher valence edge in Si₃N₄"}, "standard_errors": {}, "definitions": {"valence_offset_eV": "The film's valence edge less the substrate's.", "conduction_offset_eV": "The film's conduction edge less the substrate's.", "work_of_separation_J_per_m2": "The energy to part the interface into two relaxed slabs, with the film still strained.", "shortest_distance_across_A": "The shortest distance between an atom of the substrate and one of the film.", "interface_dipole_eV": "How far joining raises the film's levels against the substrate's, from where a common vacuum level puts them."}, "search": ["the learned potential PET-MAD, with D3's dispersion, relaxed 32 placings of 2 pairs of endings, and has a work of separation of 1.81 J/m² for this one", "Ga₂O₃ ends, before relaxing and in one cell of its face, in GaO₂, Ga at 1.0 Å, O₂ at 2.1 Å", "Si₃N₄ ends, before relaxing and in one cell of its face, in Si, SiN at 0.7 Å, N₄ at 1.2 Å, Si at 1.7 Å (the cut goes through a plane of Si₂, and leaves it partly filled, with Si)"], "other_endings": ["in the same DFT with Si₃N₄ ending in N₂, Si₂N at 0.5 Å, Si at 1.1 Å, Si at 1.7 Å (the cut goes through a plane of N₄, and leaves it partly filled, with N₂), which ranks 1.01 J/m² behind: valence offset −0.53 eV, conduction offset +1.45 eV, dipole −0.25 eV and work of separation 1.07 J/m², with a bare ionisation energy of 8.42 eV for Si₃N₄ and Si–O nearest across (its joined cell's furthest atom, of N, moved 1.52 Å; less sure, for a rearranged joined cell, a rearranged bare slab and the start of a reaction or of mixing)"], "bonding": "shortest distance across 1.60 Å (Si–O, the film's atom first); contacts within 1.17 times their covalent radii and 0.7 Å of both atoms' shortest: Si–O 4.5 per nm² at 1.60–1.79 Å, N–Ga 4.5 per nm² at 1.81–1.90 Å", "structure": {"cell_A": [[0.0, 5.807, 0.0], [-15.198, 0.0, 0.0], [0.0, 0.0, 56.0]], "symbols": "O O Ga Ga O O Ga Ga O O O O Ga Ga O O Ga Ga O O O O Ga Ga O O Ga Ga O O O O Ga Ga O O Ga Ga O O O O Ga Ga O O Ga Ga O O O O Ga Ga O O Ga Ga O O O O Ga Ga O O Ga Ga O O O O Ga Ga O O Ga Ga O O O O Ga Ga O O Ga Ga O O O O Ga Ga O O Ga Ga O O O O Ga Ga O O Ga Ga O O O O Ga Ga O O Ga Ga O O O O Ga Ga O O Ga Ga O O O O Ga Ga O O Ga Ga O O O O Ga Ga O O Ga Ga O O O O Ga Ga O O Ga Ga O O O O Ga Ga O O Ga Ga O O O O Ga Ga O O Ga Ga O O O O Ga Ga O O Ga Ga O O O O Ga Ga O O Ga Ga O O Si Si N N N N N Si Si Si Si N N N N N N Si Si Si Si N N N N N Si Si Si Si N N N N N Si Si Si Si N N N N N N Si Si Si Si N N N N N Si Si Si Si N N N N N Si Si Si Si N N N N N N Si Si Si Si N N N N N Si Si Si Si N N N N N Si Si Si Si N N N N N N Si Si Si Si N N N N N Si Si Si Si N N N N N Si Si Si Si N N N N N N Si Si Si Si N N N N N Si Si Si Si N N N N N Si Si Si Si N N N N N N Si Si Si Si N N N N N Si Si", "substrate_atoms": 200, "positions_from_the_learned_potential_A": [[-10.64, 1.22, 6.59], [-10.64, 4.52, 6.61], [-12.16, 5.78, 6.87], [-10.64, 2.87, 7.47], [-12.16, 2.85, 8.53], [-12.16, 5.8, 8.76], [-10.64, 5.77, 9.77], [-9.12, 2.96, 10.48], [-10.64, 4.15, 10.61], [-10.64, 1.57, 10.68], [-12.16, 2.75, 12.5], [-9.12, 0.14, 12.59], [-10.64, 1.35, 12.67], [-12.16, 4.34, 13.48], [-10.64, 4.3, 14.51], [-10.64, 1.48, 14.6], [-12.16, 1.44, 15.64], [-10.64, 4.43, 16.45], [-12.16, 5.64, 16.53], [-12.16, 3.03, 16.61], [-10.64, 4.21, 18.44], [-10.64, 1.6, 18.53], [-12.16, 2.81, 18.61], [-10.64, 5.8, 19.42], [-12.16, 5.76, 20.46], [-12.16, 2.94, 20.54], [-10.64, 2.9, 21.58], [-9.12, 0.08, 22.39], [-10.64, 1.29, 22.47], [-10.64, 4.49, 22.55], [-12.17, 5.63, 24.38], [-9.1, 3.11, 24.5], [-10.61, 4.29, 24.56], [-12.24, 1.47, 25.15], [-10.72, 1.55, 26.2], [-10.63, 4.5, 26.56], [-12.18, 4.33, 27.53], [-10.85, 1.44, 27.99], [-12.35, 2.65, 28.7], [-12.26, 0.2, 28.31], [-7.6, 1.22, 6.59], [-7.6, 4.52, 6.61], [-9.12, 5.78, 6.87], [-7.6, 2.87, 7.47], [-9.12, 2.85, 8.53], [-9.12, 5.8, 8.76], [-7.6, 5.77, 9.77], [-6.08, 2.96, 10.48], [-7.6, 4.15, 10.61], [-7.6, 1.57, 10.68], [-9.12, 2.75, 12.5], [-6.08, 0.14, 12.59], [-7.6, 1.35, 12.67], [-9.12, 4.34, 13.48], [-7.6, 4.3, 14.51], [-7.6, 1.48, 14.6], [-9.12, 1.44, 15.64], [-7.6, 4.43, 16.45], [-9.12, 5.64, 16.53], [-9.12, 3.03, 16.61], [-7.6, 4.21, 18.44], [-7.6, 1.6, 18.53], [-9.12, 2.81, 18.61], [-7.6, 5.8, 19.42], [-9.12, 5.76, 20.46], [-9.12, 2.94, 20.54], [-7.6, 2.9, 21.58], [-6.08, 0.08, 22.39], [-7.6, 1.29, 22.47], [-7.6, 4.49, 22.55], [-9.11, 5.67, 24.42], [-6.05, 3.1, 24.65], [-7.59, 4.3, 24.64], [-9.05, 1.5, 25.35], [-7.63, 1.35, 26.43], [-7.58, 4.29, 26.72], [-9.12, 4.66, 27.71], [-9.4, 2.03, 29.99], [-9.6, 3.02, 28.47], [-9.54, 0.39, 28.77], [-4.56, 1.22, 6.59], [-4.56, 4.52, 6.61], [-6.08, 5.78, 6.87], [-4.56, 2.87, 7.47], [-6.08, 2.85, 8.53], [-6.08, 5.8, 8.76], [-4.56, 5.77, 9.77], [-3.04, 2.96, 10.48], [-4.56, 4.15, 10.61], [-4.56, 1.57, 10.68], [-6.08, 2.75, 12.5], [-3.04, 0.14, 12.59], [-4.56, 1.35, 12.67], [-6.08, 4.34, 13.48], [-4.56, 4.3, 14.51], [-4.56, 1.48, 14.6], [-6.08, 1.44, 15.64], [-4.56, 4.43, 16.45], [-6.08, 5.64, 16.53], [-6.08, 3.03, 16.61], [-4.56, 4.21, 18.44], [-4.56, 1.6, 18.53], [-6.08, 2.81, 18.61], [-4.56, 5.8, 19.42], [-6.08, 5.76, 20.46], [-6.08, 2.94, 20.54], [-4.56, 2.9, 21.58], [-3.04, 0.08, 22.39], [-4.56, 1.29, 22.47], [-4.56, 4.49, 22.55], [-6.06, 5.66, 24.45], [-3.06, 3.16, 24.4], [-4.57, 4.32, 24.58], [-6.14, 1.44, 25.46], [-4.46, 1.41, 26.29], [-4.4, 4.36, 26.74], [-6.0, 4.13, 27.68], [-3.72, 2.13, 27.8], [-5.25, 2.58, 28.8], [-6.34, 5.44, 28.85], [-1.52, 1.22, 6.59], [-1.52, 4.52, 6.61], [-3.04, 5.78, 6.87], [-1.52, 2.87, 7.47], [-3.04, 2.85, 8.53], [-3.04, 5.8, 8.76], [-1.52, 5.77, 9.77], [-0.0, 2.96, 10.48], [-1.52, 4.15, 10.61], [-1.52, 1.57, 10.68], [-3.04, 2.75, 12.5], [-0.0, 0.14, 12.59], [-1.52, 1.35, 12.67], [-3.04, 4.34, 13.48], [-1.52, 4.3, 14.51], [-1.52, 1.48, 14.6], [-3.04, 1.44, 15.64], [-1.52, 4.43, 16.45], [-3.04, 5.64, 16.53], [-3.04, 3.03, 16.61], [-1.52, 4.21, 18.44], [-1.52, 1.6, 18.53], [-3.04, 2.81, 18.61], [-1.52, 5.8, 19.42], [-3.04, 5.76, 20.46], [-3.04, 2.94, 20.54], [-1.52, 2.9, 21.58], [-0.0, 0.08, 22.39], [-1.52, 1.29, 22.47], [-1.52, 4.49, 22.55], [-3.06, 5.66, 24.36], [-0.02, 3.09, 24.46], [-1.51, 4.31, 24.56], [-3.02, 1.51, 25.09], [-1.66, 1.57, 26.27], [-1.4, 4.64, 26.51], [-2.84, 5.02, 27.65], [-1.98, 2.19, 29.87], [-2.55, 3.39, 28.52], [-2.86, 0.73, 28.71], [-13.68, 1.22, 6.59], [-13.68, 4.52, 6.61], [-0.0, 5.78, 6.87], [-13.68, 2.87, 7.47], [-0.0, 2.85, 8.53], [-0.0, 5.8, 8.76], [-13.68, 5.77, 9.77], [-12.16, 2.96, 10.48], [-13.68, 4.15, 10.61], [-13.68, 1.57, 10.68], [0.0, 2.75, 12.5], [-12.16, 0.14, 12.59], [-13.68, 1.35, 12.67], [-15.2, 4.34, 13.48], [-13.68, 4.3, 14.51], [-13.68, 1.48, 14.6], [0.0, 1.44, 15.64], [-13.68, 4.43, 16.45], [-15.2, 5.64, 16.53], [0.0, 3.03, 16.61], [-13.68, 4.21, 18.44], [-13.68, 1.6, 18.53], [-15.2, 2.81, 18.61], [-13.68, 5.8, 19.42], [0.0, 5.76, 20.46], [0.0, 2.94, 20.54], [-13.68, 2.9, 21.58], [-12.16, 0.08, 22.39], [-13.68, 1.29, 22.47], [-13.68, 4.49, 22.55], [-0.0, 5.66, 24.36], [-12.17, 3.11, 24.43], [-13.7, 4.27, 24.53], [-0.16, 1.45, 25.28], [-13.76, 1.36, 26.22], [-13.7, 4.18, 26.51], [-0.05, 3.95, 27.53], [-13.9, 1.2, 28.04], [-15.19, 2.41, 28.51], [-14.71, 5.42, 28.78], [-6.41, 2.37, 49.41], [-4.92, 5.39, 48.86], [-6.15, 0.71, 49.31], [-5.58, 3.72, 48.98], [-3.42, 0.03, 49.2], [-0.43, 2.27, 48.94], [-0.97, 5.1, 48.58], [-0.04, 0.63, 48.35], [-0.86, 3.57, 47.86], [-5.6, 3.61, 47.16], [-2.58, 5.37, 47.84], [-2.42, 3.65, 47.17], [-4.91, 5.16, 47.03], [-14.79, 0.73, 46.7], [-14.81, 3.54, 46.67], [-4.8, 2.17, 46.71], [-2.31, 0.83, 46.56], [-3.13, 2.37, 46.26], [-5.57, 0.7, 46.18], [-0.88, 0.68, 45.6], [-15.13, 3.57, 45.01], [-0.77, 2.11, 44.6], [-0.8, 5.04, 44.63], [-3.37, 2.66, 44.53], [-5.5, 0.75, 44.45], [-6.04, 3.66, 44.14], [-4.94, 2.33, 43.88], [-2.04, 2.33, 43.47], [-5.84, 5.23, 43.35], [-1.14, 5.23, 42.95], [-2.23, 0.76, 42.69], [-1.71, 3.66, 42.38], [-14.77, 5.56, 42.3], [-4.58, 2.12, 42.19], [-4.57, 5.02, 42.18], [-3.7, 0.66, 41.76], [-4.67, 3.56, 41.22], [-1.77, 3.55, 40.64], [-6.94, 5.24, 40.61], [-6.18, 3.67, 40.38], [-0.98, 5.02, 40.09], [-3.38, 0.65, 40.07], [-3.38, 3.55, 40.07], [-0.98, 2.12, 40.05], [-6.18, 0.76, 39.76], [-6.94, 2.34, 39.53], [-1.76, 0.64, 39.51], [-4.66, 0.65, 38.93], [-3.7, 3.56, 38.38], [-4.57, 2.12, 37.97], [-4.58, 5.03, 37.95], [-7.17, 2.66, 37.84], [-1.7, 0.75, 37.77], [-2.24, 3.66, 37.46], [-1.14, 2.33, 37.2], [-5.84, 2.33, 36.79], [-2.04, 5.23, 36.67], [-4.94, 5.23, 36.26], [-6.03, 0.76, 36.0], [-5.49, 3.66, 35.72], [-3.36, 5.54, 35.61], [-0.79, 2.11, 35.51], [-0.78, 5.01, 35.49], [-15.1, 0.65, 35.08], [-0.87, 3.54, 34.53], [-5.53, 3.57, 33.98], [-3.13, 5.23, 33.91], [-2.35, 3.67, 33.6], [-4.78, 5.05, 33.43], [-7.14, 0.68, 33.48], [-7.17, 3.55, 33.5], [-4.72, 2.15, 33.42], [-2.38, 0.73, 33.04], [-3.13, 2.32, 32.72], [-5.54, 0.72, 32.89], [-0.86, 0.63, 32.24], [-15.14, 3.48, 31.74], [-0.79, 2.08, 31.32], [-0.51, 5.06, 31.25], [-3.45, 2.56, 31.04], [-5.62, 0.86, 31.14], [-6.03, 3.72, 31.0], [-5.06, 2.42, 30.49], [-6.42, 5.32, 30.45], [-14.01, 2.37, 49.41], [-12.52, 5.39, 48.86], [-13.75, 0.71, 49.31], [-13.18, 3.72, 48.98], [-11.02, 0.03, 49.2], [-8.03, 2.27, 48.94], [-8.57, 5.1, 48.58], [-7.64, 0.63, 48.35], [-8.46, 3.57, 47.86], [-13.19, 3.61, 47.16], [-10.18, 5.37, 47.84], [-10.02, 3.65, 47.17], [-12.51, 5.16, 47.03], [-7.19, 0.73, 46.7], [-7.21, 3.54, 46.67], [-12.4, 2.17, 46.71], [-9.91, 0.83, 46.56], [-10.73, 2.37, 46.26], [-13.17, 0.7, 46.18], [-8.48, 0.68, 45.6], [-7.53, 3.57, 45.01], [-8.37, 2.11, 44.6], [-8.4, 5.04, 44.63], [-10.97, 2.66, 44.53], [-13.1, 0.75, 44.45], [-13.63, 3.66, 44.14], [-12.54, 2.33, 43.88], [-9.64, 2.33, 43.47], [-13.43, 5.23, 43.35], [-8.74, 5.23, 42.95], [-9.83, 0.76, 42.69], [-9.31, 3.66, 42.38], [-7.17, 5.56, 42.3], [-12.18, 2.12, 42.19], [-12.17, 5.02, 42.18], [-11.3, 0.66, 41.76], [-12.26, 3.56, 41.22], [-9.37, 3.55, 40.64], [-14.54, 5.24, 40.61], [-13.78, 3.67, 40.38], [-8.58, 5.02, 40.09], [-10.98, 0.65, 40.07], [-10.98, 3.55, 40.07], [-8.58, 2.12, 40.05], [-13.78, 0.76, 39.76], [-14.54, 2.34, 39.53], [-9.36, 0.64, 39.51], [-12.26, 0.65, 38.93], [-11.3, 3.56, 38.38], [-12.17, 2.12, 37.97], [-12.17, 5.03, 37.95], [-14.77, 2.66, 37.84], [-9.3, 0.75, 37.77], [-9.84, 3.66, 37.46], [-8.74, 2.33, 37.2], [-13.44, 2.33, 36.79], [-9.64, 5.23, 36.67], [-12.54, 5.23, 36.26], [-13.63, 0.76, 36.0], [-13.09, 3.65, 35.68], [-10.96, 5.53, 35.6], [-8.41, 2.1, 35.53], [-8.38, 5.0, 35.52], [-7.51, 0.64, 35.12], [-8.49, 3.53, 34.56], [-13.14, 3.54, 33.94], [-10.75, 5.21, 33.89], [-9.98, 3.64, 33.62], [-12.39, 5.04, 33.35], [-14.77, 0.66, 33.41], [-14.77, 3.5, 33.42], [-12.34, 2.12, 33.33], [-9.95, 0.71, 33.05], [-10.71, 2.29, 32.72], [-13.18, 0.69, 32.78], [-8.38, 0.64, 32.31], [-7.51, 3.57, 31.83], [-8.28, 2.12, 31.44], [-8.03, 5.13, 31.23], [-10.98, 2.47, 31.02], [-13.28, 0.85, 30.98], [-13.66, 3.72, 30.82], [-12.56, 2.45, 30.44], [-14.22, 5.3, 30.38]], "relaxed_positions_A": [[-10.64, 1.22, 6.59], [-10.64, 4.52, 6.61], [-12.16, 5.78, 6.87], [-10.64, 2.87, 7.47], [-12.16, 2.85, 8.53], [-12.16, 5.8, 8.76], [-10.64, 5.77, 9.77], [-9.12, 2.96, 10.48], [-10.64, 4.15, 10.61], [-10.64, 1.57, 10.68], [-12.16, 2.75, 12.5], [-9.12, 0.14, 12.59], [-10.64, 1.35, 12.67], [-12.16, 4.34, 13.48], [-10.64, 4.3, 14.51], [-10.64, 1.48, 14.6], [-12.16, 1.44, 15.64], [-10.64, 4.43, 16.45], [-12.16, 5.64, 16.53], [-12.16, 3.03, 16.61], [-10.64, 4.21, 18.44], [-10.64, 1.6, 18.53], [-12.16, 2.81, 18.61], [-10.64, 5.8, 19.42], [-12.16, 5.76, 20.46], [-12.16, 2.94, 20.54], [-10.64, 2.9, 21.58], [-9.12, 0.08, 22.39], [-10.64, 1.29, 22.47], [-10.64, 4.49, 22.55], [-12.17, 5.64, 24.36], [-9.09, 3.11, 24.47], [-10.61, 4.29, 24.58], [-12.24, 1.47, 25.16], [-10.71, 1.55, 26.18], [-10.61, 4.5, 26.53], [-12.15, 4.32, 27.53], [-10.82, 1.43, 27.97], [-12.34, 2.65, 28.69], [-12.24, 0.2, 28.26], [-7.6, 1.22, 6.59], [-7.6, 4.52, 6.61], [-9.12, 5.78, 6.87], [-7.6, 2.87, 7.47], [-9.12, 2.85, 8.53], [-9.12, 5.8, 8.76], [-7.6, 5.77, 9.77], [-6.08, 2.96, 10.48], [-7.6, 4.15, 10.61], [-7.6, 1.57, 10.68], [-9.12, 2.75, 12.5], [-6.08, 0.14, 12.59], [-7.6, 1.35, 12.67], [-9.12, 4.34, 13.48], [-7.6, 4.3, 14.51], [-7.6, 1.48, 14.6], [-9.12, 1.44, 15.64], [-7.6, 4.43, 16.45], [-9.12, 5.64, 16.53], [-9.12, 3.03, 16.61], [-7.6, 4.21, 18.44], [-7.6, 1.6, 18.53], [-9.12, 2.81, 18.61], [-7.6, 5.8, 19.42], [-9.12, 5.76, 20.46], [-9.12, 2.94, 20.54], [-7.6, 2.9, 21.58], [-6.08, 0.08, 22.39], [-7.6, 1.29, 22.47], [-7.6, 4.49, 22.55], [-9.11, 5.68, 24.4], [-6.06, 3.11, 24.62], [-7.59, 4.3, 24.65], [-9.05, 1.5, 25.34], [-7.64, 1.35, 26.43], [-7.58, 4.27, 26.68], [-9.1, 4.66, 27.72], [-9.43, 2.09, 30.02], [-9.61, 3.02, 28.47], [-9.51, 0.39, 28.76], [-4.56, 1.22, 6.59], [-4.56, 4.52, 6.61], [-6.08, 5.78, 6.87], [-4.56, 2.87, 7.47], [-6.08, 2.85, 8.53], [-6.08, 5.8, 8.76], [-4.56, 5.77, 9.77], [-3.04, 2.96, 10.48], [-4.56, 4.15, 10.61], [-4.56, 1.57, 10.68], [-6.08, 2.75, 12.5], [-3.04, 0.14, 12.59], [-4.56, 1.35, 12.67], [-6.08, 4.34, 13.48], [-4.56, 4.3, 14.51], [-4.56, 1.48, 14.6], [-6.08, 1.44, 15.64], [-4.56, 4.43, 16.45], [-6.08, 5.64, 16.53], [-6.08, 3.03, 16.61], [-4.56, 4.21, 18.44], [-4.56, 1.6, 18.53], [-6.08, 2.81, 18.61], [-4.56, 5.8, 19.42], [-6.08, 5.76, 20.46], [-6.08, 2.94, 20.54], [-4.56, 2.9, 21.58], [-3.04, 0.08, 22.39], [-4.56, 1.29, 22.47], [-4.56, 4.49, 22.55], [-6.06, 5.67, 24.43], [-3.06, 3.18, 24.39], [-4.57, 4.32, 24.61], [-6.15, 1.45, 25.46], [-4.47, 1.44, 26.27], [-4.42, 4.39, 26.7], [-6.0, 4.12, 27.67], [-3.73, 2.07, 27.81], [-5.25, 2.58, 28.78], [-6.38, 5.44, 28.83], [-1.52, 1.22, 6.59], [-1.52, 4.52, 6.61], [-3.04, 5.78, 6.87], [-1.52, 2.87, 7.47], [-3.04, 2.85, 8.53], [-3.04, 5.8, 8.76], [-1.52, 5.77, 9.77], [-0.0, 2.96, 10.48], [-1.52, 4.15, 10.61], [-1.52, 1.57, 10.68], [-3.04, 2.75, 12.5], [0.0, 0.14, 12.59], [-1.52, 1.35, 12.67], [-3.04, 4.34, 13.48], [-1.52, 4.3, 14.51], [-1.52, 1.48, 14.6], [-3.04, 1.44, 15.64], [-1.52, 4.43, 16.45], [-3.04, 5.64, 16.53], [-3.04, 3.03, 16.61], [-1.52, 4.21, 18.44], [-1.52, 1.6, 18.53], [-3.04, 2.81, 18.61], [-1.52, 5.8, 19.42], [-3.04, 5.76, 20.46], [-3.04, 2.94, 20.54], [-1.52, 2.9, 21.58], [0.0, 0.08, 22.39], [-1.52, 1.29, 22.47], [-1.52, 4.49, 22.55], [-3.06, 5.66, 24.35], [-0.02, 3.08, 24.45], [-1.5, 4.31, 24.56], [-3.03, 1.52, 25.08], [-1.66, 1.57, 26.26], [-1.38, 4.64, 26.5], [-2.84, 4.98, 27.63], [-1.97, 2.2, 29.87], [-2.56, 3.36, 28.49], [-2.87, 0.68, 28.69], [-13.68, 1.22, 6.59], [-13.68, 4.52, 6.61], [-0.0, 5.78, 6.87], [-13.68, 2.87, 7.47], [-0.0, 2.85, 8.53], [-0.0, 5.8, 8.76], [-13.68, 5.77, 9.77], [-12.16, 2.96, 10.48], [-13.68, 4.15, 10.61], [-13.68, 1.57, 10.68], [0.0, 2.75, 12.5], [-12.16, 0.14, 12.59], [-13.68, 1.35, 12.67], [-15.2, 4.34, 13.48], [-13.68, 4.3, 14.51], [-13.68, 1.48, 14.6], [0.0, 1.44, 15.64], [-13.68, 4.43, 16.45], [-15.2, 5.64, 16.53], [0.0, 3.03, 16.61], [-13.68, 4.21, 18.44], [-13.68, 1.6, 18.53], [-15.2, 2.81, 18.61], [-13.68, 5.8, 19.42], [0.0, 5.76, 20.46], [0.0, 2.94, 20.54], [-13.68, 2.9, 21.58], [-12.16, 0.08, 22.39], [-13.68, 1.29, 22.47], [-13.68, 4.49, 22.55], [0.0, 5.67, 24.35], [-12.16, 3.11, 24.4], [-13.69, 4.27, 24.54], [-0.15, 1.45, 25.3], [-13.75, 1.35, 26.21], [-13.66, 4.18, 26.51], [-0.02, 3.97, 27.54], [-13.87, 1.22, 28.05], [-15.19, 2.42, 28.47], [-14.69, 5.43, 28.76], [-6.41, 2.36, 49.42], [-4.92, 5.39, 48.87], [-6.16, 0.7, 49.32], [-5.58, 3.72, 48.99], [-3.42, 0.03, 49.21], [-0.44, 2.27, 48.95], [-0.97, 5.1, 48.59], [-0.05, 0.63, 48.36], [-0.86, 3.57, 47.87], [-5.6, 3.61, 47.17], [-2.58, 5.37, 47.85], [-2.42, 3.65, 47.18], [-4.91, 5.16, 47.03], [-14.79, 0.73, 46.7], [-14.81, 3.54, 46.68], [-4.8, 2.17, 46.72], [-2.32, 0.82, 46.57], [-3.13, 2.36, 46.26], [-5.57, 0.7, 46.19], [-0.88, 0.68, 45.6], [-15.14, 3.57, 45.02], [-0.77, 2.11, 44.61], [-0.81, 5.04, 44.64], [-3.37, 2.65, 44.53], [-5.51, 0.75, 44.46], [-6.04, 3.66, 44.15], [-4.94, 2.33, 43.89], [-2.04, 2.33, 43.48], [-5.84, 5.23, 43.36], [-1.14, 5.23, 42.96], [-2.24, 0.76, 42.69], [-1.71, 3.66, 42.39], [-14.77, 5.56, 42.31], [-4.58, 2.12, 42.2], [-4.58, 5.02, 42.19], [-3.71, 0.66, 41.77], [-4.67, 3.55, 41.22], [-1.77, 3.55, 40.65], [-6.95, 5.24, 40.62], [-6.19, 3.66, 40.39], [-0.98, 5.02, 40.1], [-3.38, 0.65, 40.08], [-3.39, 3.55, 40.08], [-0.99, 2.12, 40.06], [-6.18, 0.76, 39.77], [-6.95, 2.33, 39.54], [-1.77, 0.64, 39.51], [-4.66, 0.65, 38.94], [-3.71, 3.56, 38.39], [-4.58, 2.12, 37.98], [-4.58, 5.03, 37.96], [-7.17, 2.65, 37.85], [-1.71, 0.75, 37.77], [-2.24, 3.66, 37.47], [-1.14, 2.33, 37.21], [-5.84, 2.33, 36.8], [-2.04, 5.23, 36.68], [-4.94, 5.23, 36.27], [-6.04, 0.76, 36.01], [-5.5, 3.66, 35.72], [-3.37, 5.53, 35.61], [-0.8, 2.12, 35.51], [-0.78, 5.01, 35.49], [-15.11, 0.66, 35.09], [-0.88, 3.54, 34.53], [-5.54, 3.58, 33.98], [-3.13, 5.23, 33.91], [-2.35, 3.67, 33.6], [-4.78, 5.06, 33.41], [-7.16, 0.67, 33.47], [-7.17, 3.55, 33.48], [-4.73, 2.16, 33.4], [-2.38, 0.74, 33.03], [-3.14, 2.33, 32.72], [-5.55, 0.72, 32.88], [-0.86, 0.64, 32.24], [-15.14, 3.5, 31.74], [-0.77, 2.09, 31.3], [-0.5, 5.08, 31.24], [-3.45, 2.54, 31.02], [-5.62, 0.85, 31.13], [-6.03, 3.72, 30.96], [-5.07, 2.4, 30.49], [-6.44, 5.32, 30.43], [-14.01, 2.36, 49.42], [-12.52, 5.39, 48.87], [-13.75, 0.7, 49.32], [-13.18, 3.72, 48.99], [-11.02, 0.03, 49.21], [-8.03, 2.27, 48.95], [-8.57, 5.1, 48.59], [-7.65, 0.63, 48.36], [-8.46, 3.57, 47.87], [-13.2, 3.61, 47.17], [-10.18, 5.37, 47.85], [-10.02, 3.65, 47.18], [-12.51, 5.16, 47.03], [-7.19, 0.73, 46.7], [-7.22, 3.54, 46.68], [-12.4, 2.17, 46.72], [-9.92, 0.82, 46.57], [-10.73, 2.36, 46.26], [-13.17, 0.7, 46.19], [-8.48, 0.68, 45.6], [-7.54, 3.57, 45.02], [-8.37, 2.11, 44.61], [-8.41, 5.04, 44.64], [-10.97, 2.65, 44.53], [-13.11, 0.75, 44.46], [-13.64, 3.66, 44.15], [-12.54, 2.33, 43.89], [-9.64, 2.33, 43.48], [-13.44, 5.23, 43.36], [-8.74, 5.23, 42.96], [-9.84, 0.76, 42.69], [-9.31, 3.66, 42.39], [-7.17, 5.56, 42.31], [-12.18, 2.12, 42.2], [-12.18, 5.02, 42.19], [-11.31, 0.66, 41.77], [-12.27, 3.55, 41.22], [-9.37, 3.55, 40.65], [-14.54, 5.24, 40.62], [-13.79, 3.66, 40.39], [-8.58, 5.02, 40.1], [-10.98, 0.65, 40.08], [-10.99, 3.55, 40.08], [-8.59, 2.12, 40.06], [-13.78, 0.76, 39.77], [-14.55, 2.33, 39.54], [-9.36, 0.64, 39.51], [-12.26, 0.65, 38.94], [-11.31, 3.56, 38.39], [-12.18, 2.12, 37.98], [-12.18, 5.03, 37.96], [-14.77, 2.65, 37.85], [-9.31, 0.75, 37.77], [-9.84, 3.66, 37.47], [-8.74, 2.33, 37.21], [-13.44, 2.33, 36.8], [-9.64, 5.23, 36.68], [-12.54, 5.23, 36.27], [-13.64, 0.76, 36.01], [-13.09, 3.65, 35.69], [-10.97, 5.52, 35.6], [-8.41, 2.1, 35.53], [-8.39, 5.01, 35.51], [-7.51, 0.65, 35.12], [-8.48, 3.54, 34.56], [-13.14, 3.57, 33.94], [-10.74, 5.22, 33.9], [-9.96, 3.65, 33.62], [-12.39, 5.05, 33.35], [-14.78, 0.67, 33.41], [-14.77, 3.51, 33.42], [-12.35, 2.14, 33.31], [-9.95, 0.72, 33.04], [-10.71, 2.3, 32.75], [-13.18, 0.7, 32.78], [-8.39, 0.63, 32.28], [-7.5, 3.56, 31.81], [-8.27, 2.11, 31.4], [-8.03, 5.12, 31.22], [-10.98, 2.49, 31.04], [-13.28, 0.85, 30.97], [-13.66, 3.71, 30.79], [-12.57, 2.45, 30.45], [-14.21, 5.31, 30.36]], "largest_force_eV_per_A": 0.025}, "notes_on_the_results": {"warnings": ["Alone, the slab of Si₃N₄ has states deep in its gap, as a face that isn't fully reconstructed does. Its bare levels, the dipole and the work may therefore be far from a real surface's, and so may the line-up where the crystals hardly bond.", "The joined cell has rearranged, moving an atom of Ga in Ga₂O₃ by 2.6 Å, and another search could end elsewhere.", "The crystals have begun to react or mix, and the values include that. These atoms have lost at least half of their shortest bonds to their own crystal, and are bonded to the other: 1 Ga of Ga₂O₃ (from O to N) and 1 O of Ga₂O₃ (from Ga to Si)."]}, "run_times": ["structure search with the learned potential PET-MAD and D3 (368 atoms): 1,867 s on 16 vCPUs (AMD EPYC).", "r²SCAN+rVV10 potentials and edges of a bulk crystal in our DFT code, 2 runs (10 to 28 atoms): 6 to 8 s each on 16 vCPUs (AMD EPYC).", "HSE06 band edges of a bulk crystal in our DFT code, 2 runs (10 to 28 atoms): 10 to 12 s each on 16 vCPUs (AMD EPYC).", "r²SCAN+rVV10 relaxation of a slab in our DFT code, 2 runs (368 atoms): 712 to 1,173 s each on 60 vCPUs (Intel Xeon).", "r²SCAN+rVV10 single point of a slab in our DFT code, 2 runs (368 atoms): 249 to 304 s each on 60 vCPUs (Intel Xeon).", "r²SCAN+rVV10 relaxation of a slab in our DFT code, 3 runs (168 to 200 atoms): 168 to 422 s each on 16 vCPUs (AMD EPYC).", "r²SCAN+rVV10 single point of a slab in our DFT code, 3 runs (168 to 200 atoms): 55 to 157 s each on 16 vCPUs (AMD EPYC)."]}